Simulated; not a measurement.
{"formula": "Ba3Ga10GeO20", "space_group": "C2/m", "property": "surface energy and band edges", "of": {"face": "(0 1 0)", "terminations": ["2 O, with Ga3O2 at 0.24 Å beneath it as cut", "Ba3GeO4, with 2 O at 1.34 Å beneath it as cut"]}, "method": {"name": "r²SCAN on a slab", "program": "dft"}, "notes": ["The cut breaks 12.9 Ba–O (2.73 to 3.30 Å), 5.2 Ga–O (1.83 to 2.05 Å) and 2.6 Ge–O (1.92 Å) bonds per nm², for the two new faces together.", "The slab's two sides differ, so its energy and stress are their means, and any pair of numbers is in the order of the terminations.", "The slab is bare and stoichiometric. A learned potential (PET-OMat) chose its cut.", "The remaining notes are on the crystal's structure and ground state.", "The gap in r²SCAN is typically 20 to 30% too narrow, by our tests."], "caution": "Some of these results are doubtful; see the notes after them.", "values": {"mean_surface_energy_J_per_m2": null, "ionisation_energy_eV": null, "electron_affinity_eV": null}, "structure": {"cell": {"a": 15.949, "b": 11.693, "c": 5.088, "beta": 107.54}, "sites": [["Ba", "2a", 0, 0, 0], ["Ba", "4i", 0.281, 0, 0.2581], ["Ga", "4h", 0, 0.367, 0.5], ["Ga", "8j", 0.1371, 0.289, 0.1662], ["Ga", "8j", 0.1458, 0.1382, 0.6607], ["Ge", "2b", 0, 0.5, 0], ["O", "4i", 0.098, 0, 0.5259], ["O", "4i", 0.4375, 0, 0.625], ["O", "8j", 0.0696, 0.3851, 0.8954], ["O", "8j", 0.0843, 0.2567, 0.4394], ["O", "8j", 0.1408, 0.1473, 0.0165], ["O", "8j", 0.2388, 0.3653, 0.3264]], "relaxed_in": "r²SCAN", "starting_structure": "a guess, made by putting other elements into another crystal's structure, and relaxing or resizing it with learned potentials", "slab": {"atoms": 102, "thickness_A": 17.5, "surface_cell": {"a": 5.09, "b": 15.21, "gamma": 91.1}}}, "ground_state": {"method": "r²SCAN", "program": "dft", "energy_above_hull_meV_per_atom": 0, "magnetic_order": "none"}, "notes_on_the_results": {"notes": ["As cut, the slab has an electric field inside, from a polar cut or from charge that passes between its sides, and it wasn't relaxed. Another termination of this face needn't have one. Such a field tilts a slab's levels, and makes its energy depend on its thickness. So its figures are unreliable, and none is given as a value."], "on_the_method": {"known_error": "None applies, since it gives no value."}}, "run_times": {"this_property": ["The learned potential PET-OMat, first guess at the structure, which DFT may not use (34 atoms): 9 s on 4 vCPUs (Intel Xeon).", "The learned potential PET-OMat, screening and relaxations of candidate slabs, 4 runs: from 68 s (at most 128 atoms, 1 face) to 10 min (at most 128 atoms, 13 faces) on 16 vCPUs, summing to 18 min.", "r²SCAN relaxation in a fixed cell, 6 runs (8 k-points, cell with vacuum): from 39 s (68 atoms, 8 steps) to 75 s (102 atoms, 7 steps) on 16 vCPUs (AMD EPYC), summing to 5.4 min.", "r²SCAN single point, 20 runs: from 8 s (34 atoms, 36 k-points) to 7.1 min (102 atoms, 66 k-points, cell with vacuum) on 16 vCPUs, summing to 28 min.", "r²SCAN single point (34 atoms, 32 k-points): 38 s on 4 vCPUs (Intel Xeon).", "r²SCAN single point with band energies, 3 runs (102 atoms, cell with vacuum): from 78 s (8 k-points, bands at 22 k-points) to 2.9 min (12 k-points, bands at 22 k-points) on 16 vCPUs (AMD EPYC), summing to 5.8 min.", "r²SCAN single point with band energies, 2 runs (34 atoms, bands at 1 k-point): 20 s (12 k-points) and 24 s (18 k-points) on 4 vCPUs (Intel Xeon).", "HSE06 single point with band energies (34 atoms, 12 k-points, bands at 1 k-point): 48 s on 16 vCPUs (Intel Xeon).", "HSE06 single point, 3 runs (68 atoms, cell with vacuum): from 43 s (3 k-points) to 3.3 min (6 k-points) on 16 vCPUs, summing to 6.8 min.", "Together these used 17 vCPU-hours.", "These runs were for 6 cuts of its faces together."]}}